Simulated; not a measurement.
{"material": "I4₁/amd YSi₂(001) on P4₂/nmc ZrO₂(001)", "family": "metals on semiconductors and insulators", "design": {"substrate": "ZrO2 P4_2/nmc", "film": "YSi2", "fit": 1}, "method": "One abrupt interface between two stoichiometric slabs in vacuum, at 0 K, with the film strained to the substrate. Indices are on the axes of each space group's standard setting. Each crystal was relaxed beforehand in r²SCAN+rVV10 in VASP. The learned potential PET-MAD ranked its faces and endings, and with D3 chose the arrangement, and but for magnetic metals and some other magnets set the film's thinning and inner displacements and each slab's far face, which DFT holds as they are. r²SCAN+rVV10 in our DFT code (PAW, 480 eV, dipole correction) relaxed up to 6 Å on each side of the interface, and the same atoms of each slab alone, for up to three pairs of endings. The values are those of the pair with the highest work of separation less the cost of its two cuts, which is the potential's less what the bare slabs gain in DFT. Band edges are those of the unstrained bulk crystals in HSE06, plus any spin–orbit shift from r²SCAN in VASP, lined up by the atoms' potentials in each slab's middle, and followed to the interface along any field there.", "check_against_measurements": {"summary": "The barriers were compared with published measurements on 249 pairs, whatever face was measured and with a pair's two barriers related by its measured gap, and were 0.45 eV off for electrons and 0.53 for holes (root mean square), with the largest misses on wide gaps. Their differences between two substrates under one metal beat predicting none, though for electrons only narrowly without the gaps of over 5 eV, but those between two metals on one substrate didn't: they were 0.44 eV off against 0.38, though 70% of those measured at 0.2 eV or more had the right sign. The works were compared with those of 62 pairs, mostly from liquid drops on ceramics or glass and then raised by 28% (the median by which the solid metals' calculated surface energies exceed their liquids' measured surface tensions), and were 0.76 J/m² too high on average, most of all on nitrides, SiC and diamond, and their differences were worse than predicting none (1.04 against 0.54 J/m²). The dipole is unchecked. Where two metals' barriers were calculated to differ by 0.65 eV or more, the measured difference was typically a third of that, so a ranking of metals is the calculation's, and may not hold in real contacts. The 25 electron barriers that were calculated at 0.6 eV or less, with 1.5 eV or more for holes, were 0.5 eV too low on average. About a fifth of the library was added after this comparison: most of its magnets, ordered alloys and semimetals, every crystal of over 24 atoms, and those with Pr, Nd or a noble gas. Eleven electron barriers with those metals, seven of them Cr's, were then 0.77 eV off, or 0.43 without Cr on BN, which was 2.2 eV too low. Three more were stopped unfinished.", "properties": {"electron barrier": {"bar": "missed, with an error in a change of substrate of 0.63 eV, against a bar of 0.40 and 1.31 for predicting no change", "least_change_taken_as_resolved": "0.65 eV"}, "hole barrier": {"bar": "missed, with an error in a change of substrate of 0.80 eV, against a bar of 0.40 and 1.71 for predicting no change", "least_change_taken_as_resolved": "0.8 eV"}}, "failed": {"a barrier's change between two metals on one substrate": "an error of 0.44 eV, against a bar of 0.40 and 0.38 for predicting no change", "work of separation": "an error in a change of 1.04 J/m², against a bar of 0.45 and 0.54 for predicting no change"}}, "known_limit": "Against measurements of liquid metals on crystals with a gap, this method's works of separation did worse than predicting no change. They are those of ideal, clean faces, and can be many times the measured ones, above all on diamond, SiC and nitrides.", "warnings": ["Nothing tests how far the two crystals would react in time, or whether this interface could be grown. Other faces, endings or oxygen contents can give very different values."], "substrate": {"formula": "ZrO2", "space_group": "P4_2/nmc", "lattice_lengths_A": [3.596, 3.596, 5.201], "face": "(001)", "cells_in_the_ending": 1, "outer_planes_before_relaxing": "O, Zr at 1.0 Å, O at 2.1 Å, O at 2.6 Å", "on_the_relaxed_bare_face": "each element's outermost atom lies at a depth of 0.0 Å for O and 0.9 Å for Zr", "hse06_gap_eV": 5.69, "r2scan_rvv10_gap_without_spin_orbit_coupling_eV": 4.58, "spin_orbit_coupling_included": true, "bare_ionisation_energy_eV": 8.9, "bare_electron_affinity_eV": 3.21}, "film": {"formula": "YSi2", "space_group": "I4_1/amd", "lattice_lengths_A": [3.953, 3.953, 14.593], "face": "(001)", "cells_in_the_ending": 1, "outer_planes_before_relaxing": "Si, Y at 1.2 Å, Si at 2.4 Å", "on_the_relaxed_bare_face": "each element's outermost atom lies at a depth of 0.0 Å for Si and 1.1 Å for Y", "note": "The lattice lengths are the unstrained crystal's, and the bare levels the strained film's.", "bare_work_function_eV": 4.54}, "fit": "4 cells of YSi₂(001) on 5 of ZrO₂(001), with [010] along [120], in 64.7 Å² and 153 atoms; the film is strained by +1.7% and +1.7% in the plane and −2.6% along its normal", "values": {"electron_barrier_eV": 1.02, "hole_barrier_eV": 4.67, "work_of_separation_J_per_m2": 0.85, "shortest_distance_across_A": 1.77, "interface_dipole_eV": 0.31}, "standard_errors": {}, "definitions": {"electron_barrier_eV": "The substrate's conduction edge less the Fermi level.", "hole_barrier_eV": "The Fermi level less the substrate's valence edge.", "work_of_separation_J_per_m2": "The energy to part the interface into two relaxed slabs, with the film still strained.", "shortest_distance_across_A": "The shortest distance between an atom of the substrate and one of the film.", "interface_dipole_eV": "How far joining raises the film's levels against the substrate's, from where a common vacuum level puts them."}, "search": ["the learned potential PET-MAD, with D3's dispersion, relaxed 32 placings, and has a work of separation of 0.99 J/m² for this one", "ZrO₂ ends, before relaxing and in one cell of its face, in O, Zr at 1.0 Å, O at 2.1 Å, O at 2.6 Å", "YSi₂ ends, before relaxing and in one cell of its face, in Si, Y at 1.2 Å, Si at 2.4 Å"], "other_endings": [], "bonding": "shortest distance across 1.77 Å (Si–O, the film's atom first); contacts within 1.17 times their covalent radii and 0.7 Å of both atoms' shortest: Si–O 4.6 per nm² at 1.77–1.79 Å, Y–O 3.1 per nm² at 2.18–2.20 Å, Si–Zr 3.1 per nm² at 3.09–3.21 Å", "structure": {"cell_A": [[3.596, 7.192, 0.0], [-7.192, 3.596, 0.0], [0.0, 0.0, 46.08]], "symbols": "O Zr O O Zr O O Zr O O Zr O O Zr O O Zr O O Zr O O Zr O O Zr O O Zr O O Zr O O Zr O O Zr O O Zr O O Zr O O Zr O O Zr O O Zr O O Zr O O Zr O O Zr O O Zr O O Zr O O Zr O O Zr O O Zr O O Zr O O Zr O O Zr O O Zr O O Zr O O Zr O O Zr O O Zr O O Zr O Si Y Si Si Y Si Si Y Si Si Y Si Si Y Si Si Y Si Si Y Si Si Y Si Si Y Si Si Y Si Si Y Si Si Y Si Si Y Si Si Y Si Si Y Si Si Y Si", "substrate_atoms": 105, "positions_from_the_learned_potential_A": [[-1.82, 3.6, 7.03], [-1.81, 5.4, 7.98], [-3.61, 5.4, 8.91], [-1.81, 3.6, 9.65], [-3.61, 3.6, 10.62], [-3.6, 5.4, 11.62], [-1.8, 3.6, 12.23], [-1.8, 5.39, 13.24], [-3.6, 5.39, 14.28], [-1.8, 3.6, 14.8], [-3.6, 3.6, 15.84], [-3.6, 5.39, 16.88], [-1.8, 3.6, 17.4], [-1.8, 5.39, 18.44], [-3.59, 5.43, 19.51], [-1.8, 3.62, 20.01], [-3.57, 3.62, 21.01], [-3.66, 5.4, 22.1], [-1.87, 3.68, 22.66], [-1.83, 5.41, 23.76], [-3.64, 5.9, 24.62], [-1.82, 7.2, 7.03], [-1.81, 9.0, 7.98], [-3.61, 9.0, 8.91], [-1.81, 7.2, 9.65], [-3.61, 7.19, 10.62], [-3.6, 8.99, 11.62], [-1.8, 7.19, 12.23], [-1.8, 8.99, 13.24], [-3.6, 8.99, 14.28], [-1.8, 7.19, 14.8], [-3.6, 7.19, 15.84], [-3.6, 8.99, 16.88], [-1.8, 7.19, 17.4], [-1.8, 8.99, 18.44], [-3.6, 9.03, 19.5], [-1.82, 7.24, 20.07], [-3.62, 7.2, 21.03], [-3.7, 9.0, 22.08], [-1.79, 7.2, 22.73], [-1.83, 9.03, 23.56], [-3.6, 9.17, 24.58], [-5.41, 3.6, 7.03], [-5.41, 5.4, 7.98], [-0.02, 1.81, 8.91], [-5.41, 3.6, 9.65], [3.58, 7.19, 10.62], [-0.01, 1.8, 11.62], [-5.4, 3.6, 12.23], [-5.39, 5.39, 13.24], [0.0, 1.8, 14.28], [-5.39, 3.6, 14.8], [0.0, 0.0, 15.84], [0.0, 1.8, 16.88], [-5.39, 3.6, 17.4], [-5.39, 5.39, 18.44], [0.01, 1.8, 19.5], [-5.37, 3.62, 20.0], [-7.14, 3.62, 21.0], [-0.25, 1.8, 22.05], [-5.53, 3.64, 22.59], [-5.33, 5.4, 23.61], [-0.02, 1.51, 24.53], [1.78, 3.6, 7.03], [1.78, 5.4, 7.98], [-0.02, 5.4, 8.91], [1.78, 3.6, 9.65], [-0.02, 3.6, 10.62], [-0.01, 5.4, 11.62], [1.8, 3.6, 12.23], [1.8, 5.39, 13.24], [0.0, 5.39, 14.28], [-5.39, 7.19, 14.8], [0.0, 3.6, 15.84], [0.0, 5.39, 16.88], [-5.39, 7.19, 17.4], [1.8, 5.39, 18.44], [-0.01, 5.44, 19.51], [1.78, 3.63, 20.04], [-0.02, 3.61, 21.04], [-0.02, 5.4, 22.09], [1.7, 3.55, 22.66], [1.67, 5.35, 23.65], [-0.06, 4.78, 24.6], [1.78, 7.2, 7.03], [-1.81, 1.8, 7.98], [-3.61, 1.81, 8.91], [1.78, 7.2, 9.65], [-0.02, 7.19, 10.62], [-0.01, 8.99, 11.62], [1.8, 7.19, 12.23], [-1.8, 1.8, 13.24], [-3.6, 1.8, 14.28], [1.8, 7.19, 14.8], [0.0, 7.19, 15.84], [-3.6, 1.8, 16.88], [1.8, 7.19, 17.4], [-1.8, 1.8, 18.44], [-3.59, 1.81, 19.5], [1.79, 7.21, 20.13], [-0.02, 7.2, 21.07], [-3.67, 1.84, 22.08], [1.48, 7.22, 22.97], [-1.86, 1.9, 23.63], [-3.76, 2.65, 24.49], [1.73, 3.51, 39.05], [0.83, 6.21, 37.98], [1.73, 3.52, 36.77], [-0.07, 4.41, 35.56], [2.63, 5.31, 34.39], [-0.07, 4.41, 33.27], [0.83, 6.21, 32.08], [1.72, 3.51, 30.99], [0.76, 6.14, 29.76], [2.53, 5.19, 28.55], [0.04, 4.46, 26.77], [-2.96, 3.13, 26.02], [-1.86, 5.31, 39.05], [-2.77, 8.01, 37.98], [-1.87, 5.32, 36.77], [-3.67, 6.21, 35.56], [-0.97, 7.11, 34.39], [-3.67, 6.21, 33.27], [-2.76, 8.01, 32.08], [-1.87, 5.31, 30.99], [-2.84, 7.95, 29.77], [-1.11, 6.94, 28.5], [-3.79, 6.04, 26.82], [0.59, 1.44, 26.18], [3.53, 7.11, 39.05], [-0.97, 2.62, 37.98], [3.53, 7.11, 36.77], [1.72, 8.01, 35.56], [0.83, 1.72, 34.39], [1.72, 8.01, 33.27], [-0.97, 2.61, 32.08], [3.53, 7.12, 30.93], [-0.93, 2.69, 29.76], [0.89, 1.79, 28.56], [1.68, 7.97, 27.59], [-0.97, 7.31, 26.25], [-0.07, 8.91, 39.05], [-4.56, 4.41, 37.98], [-0.07, 8.91, 36.77], [-1.87, 9.8, 35.56], [-2.77, 3.52, 34.39], [-1.87, 9.81, 33.27], [-4.56, 4.41, 32.08], [-0.06, 8.92, 30.92], [-4.48, 4.48, 29.75], [-2.65, 3.61, 28.45], [-1.85, 9.81, 27.66], [-4.3, 9.13, 26.21]], "relaxed_positions_A": [[-1.82, 3.6, 7.03], [-1.81, 5.4, 7.98], [-3.61, 5.4, 8.91], [-1.81, 3.6, 9.65], [-3.61, 3.6, 10.62], [-3.6, 5.4, 11.62], [-1.8, 3.6, 12.23], [-1.8, 5.39, 13.24], [-3.6, 5.39, 14.28], [-1.8, 3.6, 14.8], [-3.6, 3.6, 15.84], [-3.6, 5.39, 16.88], [-1.8, 3.6, 17.4], [-1.8, 5.39, 18.44], [-3.6, 5.4, 19.47], [-1.8, 3.6, 19.99], [-3.58, 3.63, 21.03], [-3.66, 5.4, 22.07], [-1.84, 3.68, 22.62], [-1.81, 5.44, 23.73], [-3.62, 5.87, 24.6], [-1.82, 7.2, 7.03], [-1.81, 9.0, 7.98], [-3.61, 9.0, 8.91], [-1.81, 7.2, 9.65], [-3.61, 7.19, 10.62], [-3.6, 8.99, 11.62], [-1.8, 7.19, 12.23], [-1.8, 8.99, 13.24], [-3.6, 8.99, 14.28], [-1.8, 7.19, 14.8], [-3.6, 7.19, 15.84], [-3.6, 8.99, 16.88], [-1.8, 7.19, 17.4], [-1.8, 8.99, 18.44], [-3.6, 9.0, 19.46], [-1.82, 7.2, 20.03], [-3.62, 7.2, 21.05], [-3.71, 9.0, 22.05], [-1.81, 7.2, 22.67], [-1.82, 9.01, 23.58], [-3.58, 9.18, 24.56], [-5.41, 3.6, 7.03], [-5.41, 5.4, 7.98], [-0.02, 1.81, 8.91], [-5.41, 3.6, 9.65], [3.58, 7.19, 10.62], [-0.01, 1.8, 11.62], [-5.4, 3.6, 12.23], [-5.39, 5.39, 13.24], [0.0, 1.8, 14.28], [-5.39, 3.6, 14.8], [0.0, 0.0, 15.84], [0.0, 1.8, 16.88], [-5.39, 3.6, 17.4], [-5.39, 5.39, 18.44], [0.0, 1.78, 19.45], [-5.38, 3.6, 19.99], [-7.15, 3.61, 21.02], [-0.22, 1.8, 22.01], [-5.52, 3.64, 22.59], [-5.34, 5.39, 23.64], [-0.05, 1.55, 24.53], [1.78, 3.6, 7.03], [1.78, 5.4, 7.98], [-0.02, 5.4, 8.91], [1.78, 3.6, 9.65], [-0.02, 3.6, 10.62], [-0.01, 5.4, 11.62], [1.8, 3.6, 12.23], [1.8, 5.39, 13.24], [0.0, 5.39, 14.28], [-5.39, 7.19, 14.8], [0.0, 3.6, 15.84], [0.0, 5.39, 16.88], [-5.39, 7.19, 17.4], [1.8, 5.39, 18.44], [-0.01, 5.41, 19.47], [1.78, 3.6, 20.03], [-0.03, 3.61, 21.06], [-0.01, 5.4, 22.06], [1.71, 3.56, 22.67], [1.68, 5.36, 23.67], [-0.06, 4.78, 24.58], [1.78, 7.2, 7.03], [-1.81, 1.8, 7.98], [-3.61, 1.81, 8.91], [1.78, 7.2, 9.65], [-0.02, 7.19, 10.62], [-0.01, 8.99, 11.62], [1.8, 7.19, 12.23], [-1.8, 1.8, 13.24], [-3.6, 1.8, 14.28], [1.8, 7.19, 14.8], [0.0, 7.19, 15.84], [-3.6, 1.8, 16.88], [1.8, 7.19, 17.4], [-1.8, 1.8, 18.44], [-3.59, 1.79, 19.46], [1.79, 7.19, 20.08], [-0.01, 7.2, 21.06], [-3.65, 1.83, 22.03], [1.53, 7.21, 22.89], [-1.86, 1.9, 23.6], [-3.71, 2.69, 24.4], [1.82, 3.49, 39.05], [0.91, 6.19, 37.98], [1.81, 3.5, 36.77], [0.01, 4.39, 35.56], [2.71, 5.3, 34.39], [0.01, 4.4, 33.27], [0.91, 6.19, 32.08], [1.8, 3.5, 31.02], [0.81, 6.16, 29.77], [2.5, 5.14, 28.52], [-0.03, 4.48, 26.74], [-2.99, 3.09, 25.99], [-1.78, 5.29, 39.05], [-2.68, 7.99, 37.98], [-1.78, 5.3, 36.77], [-3.59, 6.19, 35.56], [-0.89, 7.09, 34.39], [-3.59, 6.19, 33.27], [-2.68, 7.99, 32.08], [-1.78, 5.29, 30.96], [-2.76, 7.94, 29.77], [-1.04, 6.96, 28.39], [-3.77, 6.03, 26.79], [0.62, 1.48, 26.16], [3.61, 7.09, 39.05], [-0.89, 2.6, 37.98], [3.61, 7.1, 36.77], [1.81, 7.99, 35.56], [0.91, 1.7, 34.39], [1.81, 7.99, 33.27], [-0.88, 2.59, 32.08], [3.59, 7.09, 30.97], [-0.88, 2.66, 29.78], [0.96, 1.79, 28.52], [1.73, 7.93, 27.54], [-0.96, 7.43, 26.1], [0.02, 8.89, 39.05], [-4.48, 4.39, 37.98], [0.02, 8.89, 36.77], [-1.79, 9.79, 35.56], [-2.68, 3.5, 34.39], [-1.79, 9.79, 33.27], [-4.48, 4.39, 32.08], [0.01, 8.89, 30.93], [-4.44, 4.45, 29.77], [-2.64, 3.54, 28.41], [-1.89, 9.84, 27.63], [-4.32, 9.07, 26.18]], "largest_force_eV_per_A": 0.042}, "run_times": ["structure search with the learned potential PET-MAD and D3 (153 atoms): 291 s on 16 vCPUs (AMD EPYC).", "r²SCAN+rVV10 potentials and edges of a bulk crystal in our DFT code (6 atoms): 4 s on 16 vCPUs (AMD EPYC).", "HSE06 band edges of a bulk crystal in our DFT code (6 atoms): 6 s on 16 vCPUs (AMD EPYC).", "r²SCAN+rVV10 relaxation of a slab in our DFT code, 3 runs (48 to 153 atoms): 31 to 235 s each on 16 vCPUs (AMD EPYC).", "r²SCAN+rVV10 single point of a slab in our DFT code, 3 runs (48 to 153 atoms): 21 to 182 s each on 16 vCPUs (AMD EPYC)."]}